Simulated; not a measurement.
{"material": "amorphous As₃₉Si₈Ge₆Se₄₇", "family": "chalcogenide glasses", "design": {"Ge": 6, "As": 39, "Sb": 0, "Si": 8, "Ga": 0, "chalcogens": {"Se": 100}}, "nominal_atomic_percent": {"As": 39, "Si": 8, "Ge": 6, "Se": 47.0}, "method": "One small cell of this glass, which a learned potential quenched from the melt. r²SCAN-D3 in the DFT code relaxed the atoms without spin, in a cell whose volume the potential had set, and HSE06 was run on the result. A gap lies between a cell's highest filled and lowest empty levels at Γ. The gap without tail states leaves about four orbitals per hundred atoms out of each band. The formation energy is from the elements' crystals, with no correction. The quench is many orders of magnitude faster than any real melt's, and the glass has no hydrogen or pores, so a deposited film may be denser or lighter. This composition may crystallise or unmix when it is really melted. In tests r²SCAN-D3 lowered the potential's resting cells by 20 to 75 meV/atom, so the potential's structures are approximate.", "check_against_measurements": "None of these values has been checked against measurements.", "atoms_in_the_cell": {"As": 32, "Ge": 5, "Se": 39, "Si": 7}, "shows_crystalline_order": false, "formation_energy_ev_per_atom": -0.11, "r2scan_gap_ev": 0.952, "r2scan_gap_without_tail_states_ev": 1.711, "hse06_gap_ev": 1.251, "hse06_gap_without_tail_states_ev": 2.205, "relaxation": {"converged": true, "steps": 16, "energy_change_ev": -1.879, "largest_force_left_ev_per_angstrom": 0.056}, "structure_from_the_learned_potential": {"cubic_cell_side_angstrom": 13.566, "positions_angstrom": {"As": [[11.485, 8.843, 9.603], [10.889, 10.562, 6.708], [12.268, 8.944, 5.418], [9.686, 2.961, 4.048], [0.265, 8.469, 8.727], [10.409, 7.217, 8.113], [5.383, 11.513, 8.449], [12.245, 3.443, 10.526], [8.96, 10.9, 11.225], [0.883, 13.148, 1.118], [3.736, 7.916, 0.019], [7.767, 12.111, 8.152], [5.612, 12.342, 10.822], [9.986, 1.235, 0.894], [9.57, 4.584, 12.753], [10.193, 12.432, 0.193], [12.6, 7.066, 7.056], [2.505, 11.318, 0.735], [10.409, 3.735, 6.268], [11.823, 7.087, 11.398], [9.081, 2.166, 12.281], [1.529, 9.644, 2.351], [7.956, 13.039, 10.468], [4.024, 11.851, 2.652], [10.445, 5.2, 10.504], [9.073, 8.956, 6.161], [5.736, 9.322, 0.833], [7.293, 3.608, 4.571], [4.681, 5.65, 0.486], [4.704, 1.116, 0.545], [3.535, 7.239, 7.96], [3.665, 5.983, 10.117]], "Ge": [[12.525, 11.684, 0.659], [1.197, 5.029, 12.486], [6.135, 5.74, 6.986], [8.109, 7.622, 12.997], [7.699, 0.856, 1.618]], "Se": [[10.76, 4.778, 2.878], [1.263, 5.615, 10.19], [0.746, 3.445, 2.386], [0.787, 6.81, 0.471], [6.945, 4.072, 8.483], [1.035, 0.427, 12.433], [5.527, 1.18, 6.373], [4.76, 1.002, 10.223], [2.507, 11.225, 10.346], [7.484, 5.576, 11.968], [6.349, 2.766, 1.265], [6.975, 9.622, 12.177], [6.377, 12.918, 0.323], [7.671, 0.153, 3.883], [10.864, 12.143, 4.889], [3.888, 8.121, 11.217], [3.776, 0.673, 2.749], [7.577, 5.929, 5.117], [7.443, 10.385, 4.933], [9.398, 1.693, 7.182], [1.027, 10.163, 7.117], [12.711, 10.01, 2.326], [10.461, 8.05, 13.167], [12.71, 3.191, 5.78], [10.319, 8.062, 4.317], [12.839, 3.669, 12.834], [10.86, 1.464, 10.851], [9.137, 10.879, 1.74], [3.756, 5.814, 2.736], [3.865, 5.343, 6.484], [5.896, 7.814, 8.076], [0.391, 6.413, 4.112], [13.002, 12.718, 9.376], [7.167, 7.58, 1.627], [13.087, 10.399, 12.29], [3.249, 3.959, 13.006], [8.324, 9.964, 9.108], [2.402, 0.028, 7.293], [2.261, 11.107, 4.137]], "Si": [[7.321, 2.59, 6.797], [12.835, 4.429, 3.835], [0.596, 12.103, 11.242], [8.883, 11.773, 3.835], [4.534, 0.126, 8.139], [1.518, 5.607, 2.302], [1.387, 11.937, 8.496]]}}, "structure_relaxed_by_dft": {"cubic_cell_side_angstrom": 13.566, "positions_angstrom": {"As": [[11.287, 9.051, 9.751], [10.552, 10.454, 6.581], [12.021, 8.898, 5.281], [9.88, 2.97, 4.448], [0.109, 8.709, 8.641], [10.025, 7.728, 8.161], [5.403, 11.386, 8.22], [12.526, 3.645, 10.66], [9.213, 10.37, 10.974], [1.031, 13.352, 1.027], [3.697, 7.711, 13.303], [7.87, 11.368, 7.948], [5.928, 12.162, 10.567], [10.094, 1.332, 0.546], [9.595, 4.567, 12.636], [10.391, 12.519, 13.441], [12.3, 7.339, 7.166], [2.547, 11.412, 0.795], [10.46, 3.642, 6.733], [11.71, 7.259, 11.549], [9.115, 2.205, 11.944], [1.507, 10.106, 2.665], [8.405, 12.555, 10.102], [4.033, 12.229, 2.683], [10.608, 5.247, 10.514], [8.652, 9.037, 5.89], [5.497, 8.958, 1.016], [7.446, 3.558, 4.434], [4.582, 5.574, 0.648], [4.857, 1.252, 0.127], [3.02, 6.76, 7.977], [3.406, 5.74, 10.249]], "Ge": [[12.682, 11.873, 0.608], [1.008, 5.207, 13.004], [5.787, 5.537, 6.918], [8.076, 7.568, 13.17], [7.821, 0.889, 1.279]], "Se": [[11.052, 4.683, 3.213], [1.172, 6.396, 10.94], [0.99, 3.297, 2.897], [0.557, 6.725, 1.195], [7.077, 4.127, 8.337], [1.149, 0.481, 12.296], [5.497, 1.319, 6.198], [5.372, 0.899, 10.031], [2.599, 11.144, 10.187], [7.604, 5.725, 11.759], [6.596, 2.854, 0.708], [6.896, 9.579, 12.663], [6.418, 12.926, 0.075], [7.584, 0.357, 3.553], [10.566, 12.331, 4.977], [4.697, 7.598, 11.117], [3.929, 1.056, 2.36], [7.097, 5.871, 5.0], [7.325, 10.442, 4.285], [9.282, 1.538, 7.267], [0.922, 10.271, 6.923], [12.69, 10.285, 2.358], [10.414, 7.879, 13.473], [12.742, 2.942, 6.19], [10.083, 7.759, 4.433], [12.839, 3.608, 13.045], [11.05, 1.772, 10.554], [9.17, 11.178, 1.472], [3.851, 5.881, 2.952], [3.551, 4.741, 6.742], [5.249, 7.69, 7.695], [0.584, 6.207, 4.729], [13.178, 12.81, 9.268], [7.121, 7.325, 1.774], [13.292, 10.489, 12.294], [2.987, 3.971, 13.357], [7.891, 9.317, 9.264], [2.577, 0.149, 7.313], [2.082, 11.978, 4.122]], "Si": [[7.344, 2.597, 6.676], [13.011, 4.237, 4.308], [0.745, 12.135, 11.131], [8.819, 11.978, 3.607], [4.791, 0.078, 7.985], [1.618, 5.507, 2.814], [1.526, 11.961, 8.346]]}}, "run_times": ["a learned potential's quench at 0.5 K/ps in LAMMPS, 4 melts to a run, 4 runs (400 atoms): 4,734 to 7,288 s each on 4 vCPUs (AMD EPYC, Intel Xeon).", "a learned potential's quench of 6 small cells in LAMMPS (81 atoms): 281 s on 4 vCPUs (AMD EPYC).", "r²SCAN-D3 relaxation, 6 runs (81 to 83 atoms): 170 to 604 s each on 16 vCPUs (Intel Xeon).", "r²SCAN-D3 single point, 6 runs (81 to 83 atoms): 12 to 22 s each on 16 vCPUs (Intel Xeon).", "HSE06 single point, 6 runs (81 to 83 atoms): 29 to 70 s each on 16 vCPUs (AMD EPYC, Intel Xeon)."]}